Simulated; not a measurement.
{"series": "Adsorption of the methylaluminium chlorides on Si(100)-(2×1), with one F on each dimer atom", "what_changes": "the number of Cl", "about": "These values are gathered from the members' own records, and the series may have further members that aren't given here. A pair of members is compared in the methods that have both. The methods disagree on it if two put it in opposite orders, each by more than any stated margin, and it's otherwise too close to tell if one is within that margin. Signs are counted likewise. A percentage is null where the mean size is within the margin. Agreement between methods doesn't show that they're right.", "quantities": [{"quantity": "adsorption energy, in eV", "methods_and_checks": ["Plane-wave PAW DFT, with one adsorbate in a periodic slab's cell. A learned potential proposed the poses, r²SCAN+rVV10 relaxed the best, and the other functionals took its lowest structure, which they relaxed again on metals and left as it was elsewhere, so another form may be lower in them. Each value is for the lowest structure found in which the adsorbate stays whole, counted from the clean slab and the free adsorbate, and is negative for binding. A member that reacted in every start, or in effect in its lowest structure, is missing. Reactions weren't searched for and no barrier was calculated, so a member with no remark on a lower product may be only metastable too. Members can also differ in their cell, as each one's coverage shows, and unlike surfaces in their slab's thickness and in how fully they're ended."], "members": [{"member": "AlMe3", "note": "0.8 per nm²; Al bonded to the surface's F at 2.07 Å; counted from the monomer, though its vapour can be largely dimers; the search also met a lower product of a reaction, at -2.27 eV in r²SCAN+rVV10; its class is unchecked against measurements", "r²SCAN+rVV10": -0.63, "rev-vdW-DF2": -0.47, "RPBE-D3": -0.28, "HSE06-D3": -0.61, "ωB97M-V": -0.69}, {"member": "AlMe2Cl", "note": "0.8 per nm²; Al bonded to the surface's F at 1.96 Å; counted from the monomer, though its vapour can be largely dimers; the search also met a lower product of a reaction, at -2.26 eV in r²SCAN+rVV10; its class is unchecked against measurements", "r²SCAN+rVV10": -0.92, "rev-vdW-DF2": -0.77, "RPBE-D3": -0.54, "HSE06-D3": -0.92, "ωB97M-V": -1.01}, {"member": "AlCl3", "note": "0.8 per nm²; Al bonded to the surface's F at 1.87 Å; counted from the monomer, though its vapour can be largely dimers; the search also met a lower product of a reaction, at -1.26 eV in r²SCAN+rVV10; its class is unchecked against measurements", "r²SCAN+rVV10": -1.04, "rev-vdW-DF2": -0.86, "RPBE-D3": -0.61, "HSE06-D3": -1.07, "ωB97M-V": -1.16}], "agreement": {"margin": 0.05, "all methods": {"on_each_member's_sign": {"agree": 3, "disagree": 0}, "on_each_pair's_order": {"agree": 3, "disagree": 0}}, "rev-vdW-DF2 against r²SCAN+rVV10": {"on_each_member's_sign": {"agree": 3, "disagree": 0}, "on_each_pair's_order": {"agree": 3, "disagree": 0}, "mean_difference": 0.163, "mean_absolute_difference_as_percent_of_the_mean_size": 18.9, "mean_absolute_difference_in_changes_between_members_as_percent_of_their_mean_size": 7.3}, "RPBE-D3 against r²SCAN+rVV10": {"on_each_member's_sign": {"agree": 3, "disagree": 0}, "on_each_pair's_order": {"agree": 3, "disagree": 0}, "mean_difference": 0.387, "mean_absolute_difference_as_percent_of_the_mean_size": 44.8, "mean_absolute_difference_in_changes_between_members_as_percent_of_their_mean_size": 19.5}, "HSE06-D3 against r²SCAN+rVV10": {"on_each_member's_sign": {"agree": 3, "disagree": 0}, "on_each_pair's_order": {"agree": 3, "disagree": 0}, "mean_difference": -0.00333, "mean_absolute_difference_as_percent_of_the_mean_size": 1.9, "mean_absolute_difference_in_changes_between_members_as_percent_of_their_mean_size": 12.2}, "ωB97M-V against r²SCAN+rVV10": {"on_each_member's_sign": {"agree": 3, "disagree": 0}, "on_each_pair's_order": {"agree": 3, "disagree": 0}, "mean_difference": -0.09, "mean_absolute_difference_as_percent_of_the_mean_size": 10.4, "mean_absolute_difference_in_changes_between_members_as_percent_of_their_mean_size": 14.6}}}]}